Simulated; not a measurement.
{"formula": "Mn4Pd15Au", "space_group": "P4/mmm", "property": "orbital make-up of the electronic states", "method": {"name": "r²SCAN, with Löwdin's projections of the states", "program": "our DFT code", "known_error": "In our tests on 61 crystals, our DFT code and VASP agreed within 0.05 eV on a centre and 1 point on a share nine times in ten, but another choice of orbitals often changes a share by 10 to 60% of itself, and typically moves a centre by 0.1 eV, or by 0.3 for an early metal's d and 0.7 for a metal's p."}, "notes": ["Our DFT code projects the states on free atoms' orbitals, made orthogonal by Löwdin's method, and our own script averages over energy, so counts and shares are approximate.", "A shell's centre is the mean energy of the middle 80% of its filled states, over all its element's atoms, and its marks are the means around their 10% and 90% points. Its count includes its share of the bonds, so a formally empty shell has one too.", "Energies are from the Fermi level, and states are counted down to −12 eV. A shell may have gaps between its marks, so its centre is a mean and needn't be a level. Weight in a distant band can pull a mark far out, and the centre too.", "Densities of states are of both spins, and are converged to about 5%, except beside narrow peaks and in dips. Those at the Fermi level are averaged over about 0.1 eV, so beside a steep edge they take in its tail.", "The rest of the states lies in shells that aren't named, such as most elements' outer s, or in no orbital, as between the atoms. Most metals' empty p shells aren't projected on, so their neighbours' counts and shares take in part of that weight.", "These states are calculated without spin–orbit coupling, which would split Au 5d.", "The remaining notes are on the crystal's structure and ground state.", "r²SCAN can give a metal moments that are too large, or that the real one lacks, and can choose the wrong order."], "caution": "The crystal's structure or ground state is in some doubt; see the notes after the results.", "structure": {"cell": {"a": 3.914, "c": 19.584}, "sites": [["Mn", "2g", 0, 0, 0.2021], ["Mn", "2g", 0, 0, 0.4009], ["Pd", "1c", 0.5, 0.5, 0], ["Pd", "2e", 0, 0.5, 0.5], ["Pd", "2h", 0.5, 0.5, 0.2028], ["Pd", "2h", 0.5, 0.5, 0.4007], ["Pd", "4i", 0, 0.5, 0.104], ["Pd", "4i", 0, 0.5, 0.3016], ["Au", "1a", 0, 0, 0]], "relaxed_in": "r²SCAN", "starting_structure": "a guess, made by putting other elements into another crystal's structure, and relaxing or resizing it with learned potentials"}, "values": {"filled_shells": {"Mn 3d": {"electrons_per_atom": 5.4, "centre_eV": -2.89, "lower_mark_eV": -4.6, "upper_mark_eV": -1.0}, "Pd 4d": {"electrons_per_atom": 9.4, "centre_eV": -2.61, "lower_mark_eV": -4.7, "upper_mark_eV": -0.7}, "Au 5d": {"electrons_per_atom": 9.7, "centre_eV": -4.13, "lower_mark_eV": -5.4, "upper_mark_eV": -1.4}}, "states_at_the_fermi_level_per_eV_per_atom": 0.85, "mean_states_per_eV_per_atom_in_ranges_from_the_fermi_level": {"−1.5 to 0 eV": 1.52, "−0.3 to 0 eV": 0.94, "0 to 0.3 eV": 0.64, "0 to 1.5 eV": 0.33}, "shares_at_the_fermi_level_percent": {"Pd 4d": 80, "Mn 3d": 4, "Au 5d": 1, "the rest": 15}, "states_at_the_fermi_level_per_eV_per_atom_of_its_element": {"Mn 3d": 0.19, "Pd 4d": 0.9, "Au 5d": 0.17}}, "ground_state": {"method": "r²SCAN", "program": "our DFT code", "energy_above_hull_meV_per_atom": 6, "magnetic_order": "antiferromagnetic", "kind_of_order_is_decided_in_this_method": false}, "notes_on_the_results": {"notes": ["Within 1.5 eV of the Fermi level the density of states, per eV and atom and averaged over about 0.1 eV, is highest (2.01) at −0.85 eV. Within 1.5 eV of the Fermi level it is lowest (0.17) at the upper end of that range.", "The remaining notes are on the crystal's structure and ground state.", "The magnetic order is undecided, since the lowest states are too close to rank with confidence."]}, "run_times": {"this_property": ["Our DFT code, r²SCAN single point with density of states (40 atoms, 243 k-points, 867-point k-mesh for the density of states, spin-polarised): 12 min on 16 vCPUs (Intel Xeon)."]}}